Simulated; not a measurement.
{"series": "Core-level shifts of the host's atoms around a guest on a site of B next to Mg on a site of B in bulk hexagonal BN", "what_changes": "the guest and the charge, and with them at times the shape or the kind of site", "about": "These values are gathered from the members' own records, and the series may have further members that aren't given here. A pair of members is compared in the methods that have both. The methods disagree on it if two put it in opposite orders, each by more than any stated margin, and it's otherwise too close to tell if one is within that margin. Signs are counted likewise. A percentage is null where the mean size is within the margin. Agreement between methods doesn't show that they're right.", "quantities": [{"quantity": "the N 1s shift of any N that is bonded to H, or else of the defect's own N, or else of the one whose bonds it changes most, or if our count of bonds finds none, of the one within 5.5 Å that has the largest initial-state shift, against its own site in the perfect crystal (or, if it's on none, the mean of the sites), in eV", "methods_and_checks": ["Each is a ΔSCF shift in VASP, with a whole core hole, on r²SCAN's structure in a cell of 168 sites, and is positive for a higher binding energy. A small v is a vacancy. This method missed its lab check: r²SCAN's shifts of hosts' atoms were a mean 56% off those measured for the same bonds at surfaces, at interfaces and in films, mostly too large at charged defects and too small at neutral ones, and its shifts of guests were 89% off. That of Si–H in silicon had the wrong sign, and no metal's line was checked."], "members": [{"member": "C_B–Mg_B(0)", "note": "The N is on or near a site of its own, 1.3 Å from the nearest part of the defect, and has 1 C at 1.30 Å, 1 B at 1.44 Å and 1 Mg at 1.94 Å. Another N's initial-state shift in r²SCAN is the other way, +1.37 eV against this one's -0.36.", "r²SCAN": -0.45, "HSE06": -0.46, "PBEsol": -0.48}, {"member": "Mg_B–Mg_B(-2)", "note": "The N is part of the defect itself, on no site of N's own or sharing one, and has 2 B at 1.41 to 1.54 Å and 2 Mg at 1.95 to 2.00 Å.", "r²SCAN": -3.87, "HSE06": -3.89, "PBEsol": -3.71}, {"member": "Mg_B–Mg_B(0)", "note": "The N is on or near a site of its own, 1.0 Å from the nearest part of the defect, and has 1 B at 1.46 Å, 1 N at 1.57 Å and 2 Mg at 2.03 to 2.08 Å.", "r²SCAN": 0.0, "HSE06": 0.06, "PBEsol": 0.05}], "agreement": {"margin": 0.1, "all methods": {"on_each_member's_sign": {"agree": 2, "disagree": 0, "too_close_to_tell": 1}, "on_each_pair's_order": {"agree": 3, "disagree": 0}}, "HSE06 against r²SCAN": {"on_each_member's_sign": {"agree": 2, "disagree": 0, "too_close_to_tell": 1}, "on_each_pair's_order": {"agree": 3, "disagree": 0}, "mean_difference": 0.01, "mean_absolute_difference_as_percent_of_the_mean_size": 2.1, "mean_absolute_difference_in_changes_between_members_as_percent_of_their_mean_size": 2.1}, "PBEsol against r²SCAN": {"on_each_member's_sign": {"agree": 2, "disagree": 0, "too_close_to_tell": 1}, "on_each_pair's_order": {"agree": 3, "disagree": 0}, "mean_difference": 0.06, "mean_absolute_difference_as_percent_of_the_mean_size": 5.6, "mean_absolute_difference_in_changes_between_members_as_percent_of_their_mean_size": 4.9}}}]}